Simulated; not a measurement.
{"formula": "PbTiOF4", "space_group": "Pbcm", "property": "Bader charges", "method": {"name": "r²SCAN+rVV10, with Bader's analysis of the density", "program": "our DFT code", "known_error": "In our tests on over 100 crystals, our DFT code's and VASP's mean charges of an element differed by 0.01 e in the median, and by about 0.3 e at most, in perchlorates, where our DFT code's match a calculation with all the electrons."}, "notes": ["A Bader charge is not an oxidation state: in a salt it's usually smaller, and in an alloy it also counts how the atoms share the space.", "Our own script averages the atoms' charges, and gives any maximum of the density on a bond between two like atoms of a non-metal or metalloid to those atoms.", "The values leave out spin–orbit coupling.", "The remaining notes are on the crystal's structure and ground state.", "In a wide-gap oxide of Ti, V, Nb, Ta, Mo or W, the gap in r²SCAN+rVV10 is typically 0 to 15% below the measured edge of absorption, by our tests."], "values": {"mean_charges_e": {"Pb": 1.66, "Ti": 2.45, "O": -1.13, "F": -0.74}, "mean_basin_volumes_Å3": {"Pb": 20.4, "Ti": 6.6, "O": 13.3, "F": 12.8}}, "structure": {"cell": {"a": 4.963, "b": 13.349, "c": 5.515}, "sites": [["Pb", "4d", 0.2155, 0.0921, 0.25], ["Ti", "4d", 0.3329, 0.8233, 0.25], ["O", "4c", 0.5229, 0.25, 0], ["F", "4d", -0.001, 0.2559, 0.25], ["F", "4d", 0.389, 0.4193, 0.25], ["F", "8e", 0.1632, 0.5812, 0.5143]], "relaxed_in": "r²SCAN+rVV10", "starting_structure": "a guess, made by putting other elements into another crystal's structure, and relaxing or resizing it with learned potentials"}, "ground_state": {"method": "r²SCAN+rVV10", "program": "our DFT code", "energy_above_hull_meV_per_atom": 0, "magnetic_order": "none"}, "run_times": {"this_property": ["Our DFT code, r²SCAN+rVV10 single point with Bader charges (28 atoms, 100 k-points): 22 s on 16 vCPUs (Intel Xeon)."]}}